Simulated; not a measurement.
{"material": "amorphous Ge₃₂As₂₃Se₄₅", "family": "chalcogenide glasses", "design": {"Ge": 32, "As": 23, "Sb": 0, "Si": 0, "Ga": 0, "chalcogens": {"Se": 100}}, "nominal_atomic_percent": {"Ge": 32, "As": 23, "Se": 45.0}, "method": "One small cell of this glass, which a learned potential quenched from the melt. r²SCAN-D3 in the DFT code relaxed the atoms without spin, in a cell whose volume the potential had set, and HSE06 was run on the result. A gap lies between a cell's highest filled and lowest empty levels at Γ. The gap without tail states leaves about four orbitals per hundred atoms out of each band. The formation energy is from the elements' crystals, with no correction. The quench is many orders of magnitude faster than any real melt's, and the glass has no hydrogen or pores, so a deposited film may be denser or lighter. This composition may crystallise or unmix when it is really melted. In tests r²SCAN-D3 lowered the potential's resting cells by 20 to 75 meV/atom, so the potential's structures are approximate.", "check_against_measurements": "None of these values has been checked against measurements.", "atoms_in_the_cell": {"As": 18, "Ge": 25, "Se": 36}, "shows_crystalline_order": false, "formation_energy_ev_per_atom": -0.074, "r2scan_gap_ev": 0.099, "r2scan_gap_without_tail_states_ev": 1.207, "hse06_gap_ev": 0.35, "hse06_gap_without_tail_states_ev": 1.579, "relaxation": {"converged": true, "steps": 13, "energy_change_ev": -1.304, "largest_force_left_ev_per_angstrom": 0.044}, "structure_from_the_learned_potential": {"cubic_cell_side_angstrom": 13.064, "positions_angstrom": {"As": [[4.428, 6.912, 3.856], [4.881, 11.582, 7.765], [12.256, 8.783, 7.333], [6.323, 2.108, 8.664], [10.652, 0.477, 9.344], [7.008, 12.764, 8.496], [0.413, 10.86, 8.022], [3.653, 0.507, 6.987], [3.684, 6.689, 0.612], [2.467, 7.758, 2.524], [4.45, 2.158, 10.33], [7.034, 12.175, 10.865], [1.238, 7.346, 7.004], [0.806, 5.935, 2.865], [8.758, 6.797, 4.051], [10.254, 11.479, 10.571], [12.0, 8.03, 9.703], [12.547, 10.769, 11.194]], "Ge": [[1.639, 12.27, 6.351], [0.177, 0.873, 3.022], [4.168, 12.968, 4.653], [10.11, 12.086, 0.12], [0.167, 10.629, 1.833], [5.17, 5.608, 8.602], [4.717, 12.918, 11.184], [12.587, 1.396, 10.564], [4.542, 12.687, 0.578], [11.687, 12.434, 7.408], [6.549, 9.741, 10.43], [8.08, 3.851, 5.655], [11.937, 7.367, 3.538], [4.01, 8.789, 10.163], [7.025, 0.23, 1.475], [7.393, 0.861, 3.936], [1.543, 7.642, 9.5], [7.697, 3.089, 12.083], [5.28, 8.566, 0.806], [13.02, 3.516, 0.497], [2.391, 0.82, 1.511], [6.874, 6.267, 11.259], [8.361, 6.81, 9.218], [9.785, 0.766, 4.887], [1.858, 4.211, 8.424]], "Se": [[0.166, 5.203, 7.07], [3.791, 4.227, 7.061], [12.824, 9.468, 4.067], [11.632, 3.27, 11.638], [1.281, 1.916, 9.025], [4.849, 5.262, 2.157], [12.993, 0.812, 5.738], [7.358, 5.772, 7.108], [5.354, 2.965, 12.436], [11.57, 9.682, 0.116], [10.741, 6.524, 5.43], [12.014, 2.888, 2.564], [8.834, 1.546, 0.441], [6.293, 11.922, 4.624], [8.201, 9.152, 8.763], [2.497, 11.281, 4.342], [9.715, 2.496, 6.671], [5.944, 8.657, 3.092], [3.841, 10.389, 0.274], [9.832, 11.721, 6.172], [2.118, 5.479, 10.423], [11.477, 12.327, 2.504], [7.302, 8.503, 12.448], [3.428, 11.348, 9.744], [3.74, 1.803, 3.297], [8.32, 2.839, 9.809], [10.034, 7.601, 2.135], [10.652, 6.067, 9.308], [0.065, 5.91, 0.594], [2.183, 2.816, 0.14], [6.16, 2.592, 5.121], [8.456, 5.199, 12.75], [8.715, 4.469, 3.445], [0.348, 12.857, 12.147], [4.51, 7.913, 7.937], [8.137, 11.189, 1.258]]}}, "structure_relaxed_by_dft": {"cubic_cell_side_angstrom": 13.064, "positions_angstrom": {"As": [[4.404, 6.857, 3.732], [4.862, 11.509, 7.814], [12.215, 8.765, 7.165], [6.204, 2.145, 8.739], [10.651, 0.513, 9.334], [6.92, 12.793, 8.459], [0.434, 10.798, 7.949], [3.548, 0.358, 6.977], [3.713, 6.803, 0.433], [2.501, 7.888, 2.377], [4.425, 2.097, 10.481], [7.146, 12.164, 10.796], [1.169, 7.21, 6.902], [0.941, 5.984, 2.747], [8.908, 7.076, 4.111], [10.303, 11.504, 10.592], [11.862, 8.097, 9.576], [12.585, 10.677, 11.129]], "Ge": [[1.621, 12.065, 6.157], [0.17, 0.839, 2.927], [4.135, 12.926, 4.658], [10.13, 11.987, 0.1], [0.158, 10.544, 1.764], [4.618, 5.484, 9.042], [4.847, 12.855, 11.269], [12.643, 1.308, 10.522], [4.629, 12.743, 0.682], [11.695, 12.404, 7.397], [6.576, 9.74, 10.398], [8.051, 4.032, 5.787], [12.044, 7.362, 3.452], [4.122, 8.798, 10.397], [7.078, 0.327, 1.706], [7.473, 0.86, 4.148], [1.402, 7.68, 9.4], [7.709, 3.134, 12.137], [5.42, 8.6, 0.815], [0.033, 3.503, 0.484], [2.518, 0.847, 1.707], [6.731, 6.32, 11.411], [8.285, 6.73, 9.294], [9.984, 0.926, 4.885], [1.668, 4.125, 8.315]], "Se": [[13.052, 5.071, 6.99], [3.648, 4.251, 7.08], [12.592, 9.59, 3.976], [11.668, 3.146, 11.688], [1.23, 1.792, 8.856], [4.689, 5.239, 1.962], [0.116, 0.864, 5.459], [7.254, 5.88, 7.102], [5.366, 2.992, 12.492], [11.394, 9.71, 0.03], [10.912, 6.435, 5.327], [12.184, 2.955, 2.603], [8.821, 1.53, 0.461], [6.244, 11.859, 4.545], [8.378, 9.132, 8.905], [2.555, 11.169, 4.146], [9.901, 2.76, 6.544], [6.126, 8.425, 3.073], [3.91, 10.448, 0.674], [9.841, 11.854, 6.129], [2.088, 5.438, 10.275], [11.485, 12.347, 2.285], [7.431, 8.58, 12.476], [3.482, 11.347, 9.87], [3.693, 1.905, 3.493], [8.155, 2.992, 9.82], [10.122, 7.414, 2.026], [10.605, 6.083, 9.274], [0.159, 5.866, 0.484], [2.199, 2.64, 0.117], [6.233, 2.509, 5.337], [8.436, 5.231, 12.842], [8.097, 4.873, 3.564], [0.587, 12.742, 11.965], [4.508, 7.855, 8.189], [8.24, 11.29, 1.5]]}}, "run_times": ["a learned potential's quench at 0.5 K/ps in LAMMPS, 4 melts to a run, 4 runs (400 atoms): 7,285 to 7,325 s each on 4 vCPUs (AMD EPYC).", "a learned potential's quench of 6 small cells in LAMMPS (78 atoms): 209 s on 4 vCPUs (AMD EPYC).", "r²SCAN-D3 relaxation, 6 runs (78 to 79 atoms): 127 to 245 s each on 16 vCPUs (Intel Xeon).", "r²SCAN-D3 single point, 6 runs (78 to 79 atoms): 18 to 40 s each on 16 vCPUs (Intel Xeon).", "HSE06 single point, 6 runs (78 to 79 atoms): 252 to 390 s each on 16 vCPUs (Intel Xeon)."]}